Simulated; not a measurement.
{"series": "O replaced by 2 Br, on bare MgO(100)", "what_changes": "the coverage", "about": "These values are gathered from the members' own records, and the series may have further members that aren't given here. A pair of members is compared in the methods that have both. The methods disagree on it if two put it in opposite orders, each by more than any stated margin, and it's otherwise too close to tell if one is within that margin. Signs are counted likewise. A percentage is null where the mean size is within the margin. Agreement between methods doesn't show that they're right.", "quantities": [{"quantity": "the mean energy of O(surface) + 2 HBr(g) → 2 Br(surface) + H₂O(g), in eV", "methods_and_checks": ["r²SCAN+rVV10, on the lowest structures that a search on learned potentials and DFT's relaxations found. A mean or a change counts from the starting surface. RPBE, rev-vdW-DF2 and HSE06 are single points on the r²SCAN+rVV10 structures and lattice, and of those only rev-vdW-DF2 has dispersion. The cell keeps the untreated lattice, so a modified layer can be strained. Energies have no zero-point, thermal or spin–orbit terms, and none is a barrier. These values haven't been checked against measurements."], "members": [{"member": "0.7 per nm², or 1/16 for each (1×1) cell of the unreconstructed face", "note": "The added atoms lie on the surface, and break none of its back bonds.", "r²SCAN+rVV10": -0.97, "RPBE": -0.46, "rev-vdW-DF2": -0.71, "HSE06": -0.84}, {"member": "2.8 per nm², or 1/4 for each (1×1) cell of the unreconstructed face", "note": "Back bonds broken in the cell, besides those of the atoms that were exchanged: 3. Added atoms that lie beneath a neighbour: 1. Atoms other than H, N, O, S and halogens that lie over 1.2 Å from the starting places that they best match: 2 Mg (up to 6.8 Å; 1 lifted by over 1.5 Å, and at most 2.4). New bonds among the surface's own atoms: 1 Mg–O.", "r²SCAN+rVV10": -1.06, "RPBE": -0.53, "rev-vdW-DF2": -0.84, "HSE06": -0.9}, {"member": "5.7 per nm², or 1/2 for each (1×1) cell of the unreconstructed face", "note": "Back bonds broken in the cell, besides those of the atoms that were exchanged: 5. Added atoms that lie beneath a neighbour: 5. Atoms other than H, N, O, S and halogens that lie over 1.2 Å from the starting places that they best match: 5 Mg (up to 7.7 Å; 4 lifted by over 1.5 Å, and at most 5.4).", "r²SCAN+rVV10": -1.01, "RPBE": -0.65, "rev-vdW-DF2": -0.84, "HSE06": -0.91}], "agreement": {"margin": 0.03, "all methods": {"on_each_member's_sign": {"agree": 3, "disagree": 0}, "on_each_pair's_order": {"agree": 2, "disagree": 1}}, "RPBE against r²SCAN+rVV10": {"on_each_member's_sign": {"agree": 3, "disagree": 0}, "on_each_pair's_order": {"agree": 2, "disagree": 1}, "mean_difference": 0.467, "mean_absolute_difference_as_percent_of_the_mean_size": 46.1, "mean_absolute_difference_in_changes_between_members_as_percent_of_their_mean_size": 188.9}, "rev-vdW-DF2 against r²SCAN+rVV10": {"on_each_member's_sign": {"agree": 3, "disagree": 0}, "on_each_pair's_order": {"agree": 2, "disagree": 0, "too_close_to_tell": 1}, "mean_difference": 0.217, "mean_absolute_difference_as_percent_of_the_mean_size": 21.4, "mean_absolute_difference_in_changes_between_members_as_percent_of_their_mean_size": 100.0}, "HSE06 against r²SCAN+rVV10": {"on_each_member's_sign": {"agree": 3, "disagree": 0}, "on_each_pair's_order": {"agree": 2, "disagree": 0, "too_close_to_tell": 1}, "mean_difference": 0.13, "mean_absolute_difference_as_percent_of_the_mean_size": 12.8, "mean_absolute_difference_in_changes_between_members_as_percent_of_their_mean_size": 66.7}}}, {"quantity": "the rise of the vacuum level over the slab's inside, in eV", "methods_and_checks": [{"for": ["0.7 per nm², or 1/16 for each (1×1) cell of the unreconstructed face"], "about": "r²SCAN+rVV10, on the lowest structures that a search on learned potentials and DFT's relaxations found. A mean or a change counts from the starting surface. RPBE, rev-vdW-DF2 and HSE06 are single points on the r²SCAN+rVV10 structures and lattice, and of those only rev-vdW-DF2 has dispersion. The cell keeps the untreated lattice, so a modified layer can be strained. Energies have no zero-point, thermal or spin–orbit terms, and none is a barrier. These values haven't been checked against measurements."}, {"for": ["2.8 per nm², or 1/4 for each (1×1) cell of the unreconstructed face", "5.7 per nm², or 1/2 for each (1×1) cell of the unreconstructed face"], "about": "r²SCAN+rVV10, on the lowest structures that a search on learned potentials and DFT's relaxations found. A mean or a change counts from the starting surface. RPBE, rev-vdW-DF2 and HSE06 are single points on the r²SCAN+rVV10 structures and lattice, and of those only rev-vdW-DF2 has dispersion. The cell keeps the untreated lattice, so a modified layer can be strained. Energies have no zero-point, thermal or spin–orbit terms, and none is a barrier. These values haven't been checked against measurements. A rebuilt layer's shift of levels depends on the structure that its search ended in, which all the methods share. In 76 such layers a second search moved it by a mean 22% (0.24 eV) in r²SCAN+rVV10, and by up to 2 eV, with a change of sign. It moved 78 plain overlayers' shifts by a mean 4%, and seven of those by 0.05 to 0.5 eV."}], "members": [{"member": "0.7 per nm², or 1/16 for each (1×1) cell of the unreconstructed face", "r²SCAN+rVV10": 1.27, "RPBE": 1.25, "rev-vdW-DF2": 1.21, "HSE06": 1.31}, {"member": "2.8 per nm², or 1/4 for each (1×1) cell of the unreconstructed face", "r²SCAN+rVV10": 2.33, "RPBE": 2.28, "rev-vdW-DF2": 2.19, "HSE06": 2.42}, {"member": "5.7 per nm², or 1/2 for each (1×1) cell of the unreconstructed face", "r²SCAN+rVV10": 2.31, "RPBE": 2.28, "rev-vdW-DF2": 2.17, "HSE06": 2.43}], "agreement": {"margin": 0.03, "all methods": {"on_each_member's_sign": {"agree": 3, "disagree": 0}, "on_each_pair's_order": {"agree": 2, "disagree": 0, "too_close_to_tell": 1}}, "RPBE against r²SCAN+rVV10": {"on_each_member's_sign": {"agree": 3, "disagree": 0}, "on_each_pair's_order": {"agree": 2, "disagree": 0, "too_close_to_tell": 1}, "mean_difference": -0.0333, "mean_absolute_difference_as_percent_of_the_mean_size": 1.7, "mean_absolute_difference_in_changes_between_members_as_percent_of_their_mean_size": 2.8}, "rev-vdW-DF2 against r²SCAN+rVV10": {"on_each_member's_sign": {"agree": 3, "disagree": 0}, "on_each_pair's_order": {"agree": 2, "disagree": 0, "too_close_to_tell": 1}, "mean_difference": -0.113, "mean_absolute_difference_as_percent_of_the_mean_size": 5.8, "mean_absolute_difference_in_changes_between_members_as_percent_of_their_mean_size": 7.5}, "HSE06 against r²SCAN+rVV10": {"on_each_member's_sign": {"agree": 3, "disagree": 0}, "on_each_pair's_order": {"agree": 2, "disagree": 0, "too_close_to_tell": 1}, "mean_difference": 0.0833, "mean_absolute_difference_as_percent_of_the_mean_size": 4.2, "mean_absolute_difference_in_changes_between_members_as_percent_of_their_mean_size": 7.5}}}, {"quantity": "the energy to take off MgBr₂(g), in eV", "methods_and_checks": ["r²SCAN+rVV10. Each value is one local removal from the lowest structure that a search found, with ligands from within 5 Å. What stays behind was only relaxed, so a value is an upper bound, and can jump by several eV between members with the atom that was within reach and how well its hole heals. All the methods share those structures, so their agreement doesn't make such a jump a trend in etching. None has been checked against a measurement. RPBE, rev-vdW-DF2 and HSE06 are single points on the r²SCAN+rVV10 structures and lattice, and of those only rev-vdW-DF2 has dispersion. The cell keeps the untreated lattice, so a modified layer can be strained. Energies have no zero-point, thermal or spin–orbit terms, and none is a barrier."], "members": [{"member": "0.7 per nm², or 1/16 for each (1×1) cell of the unreconstructed face", "note": "Bonds cut: 4 Mg–O and 4 Mg–Br. It had 2 of its 2 ligands already.", "r²SCAN+rVV10": 5.78, "RPBE": 4.04, "rev-vdW-DF2": 5.14, "HSE06": 4.98}, {"member": "2.8 per nm², or 1/4 for each (1×1) cell of the unreconstructed face", "note": "Bonds cut: 1 Mg–O and 3 Mg–Br. It had 2 of its 2 ligands already.", "r²SCAN+rVV10": 2.67, "RPBE": 1.3, "rev-vdW-DF2": 2.3, "HSE06": 1.96}, {"member": "5.7 per nm², or 1/2 for each (1×1) cell of the unreconstructed face", "note": "Bonds cut: 5 Mg–Br. It had 2 of its 2 ligands already.", "r²SCAN+rVV10": 2.48, "RPBE": 1.59, "rev-vdW-DF2": 2.22, "HSE06": 2.02}], "agreement": {"margin": 0.03, "all methods": {"on_each_member's_sign": {"agree": 3, "disagree": 0}, "on_each_pair's_order": {"agree": 2, "disagree": 1}}, "RPBE against r²SCAN+rVV10": {"on_each_member's_sign": {"agree": 3, "disagree": 0}, "on_each_pair's_order": {"agree": 2, "disagree": 1}, "mean_difference": -1.33, "mean_absolute_difference_as_percent_of_the_mean_size": 36.6, "mean_absolute_difference_in_changes_between_members_as_percent_of_their_mean_size": 25.8}, "rev-vdW-DF2 against r²SCAN+rVV10": {"on_each_member's_sign": {"agree": 3, "disagree": 0}, "on_each_pair's_order": {"agree": 3, "disagree": 0}, "mean_difference": -0.423, "mean_absolute_difference_as_percent_of_the_mean_size": 11.6, "mean_absolute_difference_in_changes_between_members_as_percent_of_their_mean_size": 11.5}, "HSE06 against r²SCAN+rVV10": {"on_each_member's_sign": {"agree": 3, "disagree": 0}, "on_each_pair's_order": {"agree": 2, "disagree": 1}, "mean_difference": -0.657, "mean_absolute_difference_as_percent_of_the_mean_size": 18.0, "mean_absolute_difference_in_changes_between_members_as_percent_of_their_mean_size": 10.3}}}]}